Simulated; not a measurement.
{"material": "amorphous Si₇₆Al₂₄ oxynitride with 32% N", "family": "silicate, aluminate and oxynitride glasses", "design": {"Al": 24, "Mg": 0, "Sr": 0, "La": 0, "Y": 0, "Sc": 0, "Ta": 0, "Ti": 0, "nitrogen": 32}, "nominal_atomic_percent": {"Si": 29.0, "Al": 9.16, "O": 42.05, "N": 19.79}, "method": "One small cell of this glass, which a learned potential quenched from the melt. r²SCAN in the DFT code relaxed the atoms without spin, in a cell whose volume the potential had set, and HSE06 was run on the result. A gap lies between a cell's highest filled and lowest empty levels at Γ, so tail and defect states count. The formation energy is from the elements' crystals and O₂ and N₂ molecules, with no correction. The quench is many orders of magnitude faster than any real melt's, and the glass has no hydrogen or pores, so a deposited film may be denser or lighter. This composition may crystallise, unmix or lose nitrogen when it is really melted.", "check_against_measurements": "None of these values has been checked against measurements.", "atoms_in_the_cell": {"Al": 7, "N": 15, "O": 32, "Si": 22}, "shows_crystalline_order": false, "formation_energy_ev_per_atom": -2.266, "r2scan_gap_ev": 3.98, "hse06_gap_ev": 4.957, "relaxation": {"converged": true, "steps": 7, "energy_change_ev": -0.083, "largest_force_left_ev_per_angstrom": 0.041}, "structure_from_the_learned_potential": {"cubic_cell_side_angstrom": 9.843, "positions_angstrom": {"Al": [[4.741, 0.68, 8.244], [1.71, 0.937, 8.329], [0.995, 6.496, 4.464], [7.938, 4.139, 2.069], [5.348, 4.424, 0.032], [8.867, 8.718, 3.915], [0.648, 9.485, 1.054]], "N": [[7.469, 7.208, 7.074], [1.007, 1.104, 2.281], [4.927, 8.713, 8.229], [2.849, 0.67, 4.515], [1.267, 2.785, 8.666], [8.136, 4.596, 6.265], [7.667, 8.304, 9.259], [8.105, 2.653, 8.728], [1.728, 5.239, 5.504], [5.435, 1.651, 9.568], [8.732, 3.324, 3.549], [2.233, 9.488, 7.016], [4.489, 6.962, 3.248], [2.772, 6.935, 7.626], [9.406, 3.23, 1.14]], "O": [[7.883, 1.969, 5.755], [1.456, 8.188, 0.102], [2.723, 8.998, 2.314], [8.265, 5.395, 8.962], [4.368, 5.666, 5.79], [6.585, 3.424, 1.059], [7.115, 5.677, 2.335], [4.508, 8.19, 5.748], [3.175, 4.312, 7.648], [3.132, 0.867, 9.384], [5.497, 1.388, 4.828], [0.231, 0.727, 9.462], [6.403, 8.174, 1.811], [1.524, 3.526, 3.261], [0.141, 7.057, 8.083], [6.556, 6.554, 4.744], [5.075, 5.949, 0.772], [2.227, 7.897, 4.695], [6.037, 4.325, 8.281], [8.996, 8.725, 1.987], [0.296, 9.455, 4.846], [3.749, 1.595, 2.067], [6.742, 0.091, 6.956], [9.082, 6.936, 4.689], [0.521, 2.867, 5.592], [1.618, 6.58, 2.808], [7.426, 9.504, 4.392], [4.094, 1.557, 6.936], [3.629, 3.539, 0.2], [3.311, 3.139, 5.06], [1.736, 5.455, 9.547], [7.55, 0.747, 0.949]], "Si": [[2.319, 4.045, 8.982], [8.431, 6.951, 8.477], [7.823, 6.25, 5.7], [2.983, 5.548, 6.628], [6.997, 2.061, 0.119], [4.977, 6.861, 4.903], [8.766, 3.225, 5.254], [3.97, 1.896, 0.506], [6.887, 0.754, 5.428], [2.88, 7.556, 3.077], [7.627, 4.195, 7.982], [2.571, 0.737, 2.835], [3.629, 8.326, 7.18], [6.583, 8.521, 7.82], [0.266, 2.681, 2.591], [9.669, 2.45, 9.493], [1.812, 9.434, 5.358], [3.979, 1.691, 5.35], [1.567, 6.972, 8.888], [7.583, 8.942, 1.014], [5.814, 6.639, 2.039], [1.78, 3.664, 4.873]]}}, "structure_relaxed_by_dft": {"cubic_cell_side_angstrom": 9.843, "positions_angstrom": {"Al": [[4.752, 0.686, 8.224], [1.717, 0.932, 8.317], [1.0, 6.482, 4.465], [7.929, 4.145, 2.07], [5.335, 4.429, 0.015], [8.864, 8.73, 3.933], [0.67, 9.483, 1.064]], "N": [[7.475, 7.233, 7.062], [0.985, 1.099, 2.291], [4.922, 8.71, 8.261], [2.859, 0.675, 4.52], [1.259, 2.779, 8.639], [8.15, 4.597, 6.269], [7.675, 8.305, 9.259], [8.103, 2.664, 8.728], [1.723, 5.222, 5.501], [5.431, 1.682, 9.546], [8.74, 3.363, 3.556], [2.238, 9.458, 7.023], [4.488, 6.973, 3.241], [2.789, 6.903, 7.635], [9.403, 3.226, 1.133]], "O": [[7.944, 1.951, 5.757], [1.456, 8.166, 0.112], [2.674, 8.994, 2.317], [8.255, 5.417, 8.954], [4.366, 5.645, 5.769], [6.579, 3.433, 1.06], [7.105, 5.699, 2.32], [4.538, 8.16, 5.785], [3.189, 4.303, 7.648], [3.128, 0.864, 9.386], [5.523, 1.415, 4.868], [0.235, 0.722, 9.469], [6.382, 8.185, 1.78], [1.544, 3.509, 3.247], [0.15, 7.069, 8.07], [6.55, 6.522, 4.755], [5.067, 5.962, 0.749], [2.244, 7.882, 4.701], [6.038, 4.327, 8.272], [8.979, 8.752, 1.988], [0.315, 9.455, 4.835], [3.734, 1.587, 2.057], [6.703, 0.135, 7.005], [9.086, 6.934, 4.693], [0.538, 2.854, 5.57], [1.618, 6.576, 2.808], [7.419, 9.473, 4.461], [4.051, 1.563, 6.944], [3.615, 3.534, 0.186], [3.333, 3.15, 5.061], [1.697, 5.434, 9.532], [7.527, 0.751, 0.928]], "Si": [[2.309, 4.037, 8.965], [8.439, 6.963, 8.462], [7.824, 6.252, 5.706], [2.991, 5.526, 6.613], [6.988, 2.084, 0.118], [4.976, 6.85, 4.897], [8.785, 3.233, 5.253], [3.968, 1.891, 0.496], [6.899, 0.765, 5.471], [2.868, 7.562, 3.086], [7.624, 4.208, 7.986], [2.553, 0.744, 2.841], [3.635, 8.31, 7.206], [6.586, 8.529, 7.832], [0.263, 2.694, 2.584], [9.669, 2.443, 9.493], [1.833, 9.424, 5.364], [3.992, 1.698, 5.358], [1.564, 6.956, 8.883], [7.579, 8.951, 1.011], [5.803, 6.647, 2.018], [1.797, 3.652, 4.853]]}}, "run_times": ["a learned potential's quench at 7 K/ps in LAMMPS, 4 melts to a run, 4 runs (401 atoms): 4,653 to 4,740 s each on 4 vCPUs (AMD EPYC).", "a learned potential's quench of 6 small cells in LAMMPS (81 atoms): 264 s on 4 vCPUs (AMD EPYC).", "r²SCAN relaxation, 6 runs (76 to 81 atoms): 21 to 48 s each on 16 vCPUs (AMD EPYC, Intel Xeon).", "r²SCAN single point, 6 runs (76 to 81 atoms): 9 to 17 s each on 16 vCPUs (AMD EPYC, Intel Xeon).", "HSE06 single point, 6 runs (76 to 81 atoms): 11 to 28 s each on 16 vCPUs (AMD EPYC, Intel Xeon)."]}